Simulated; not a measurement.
{"series": "Core-level shifts of the host's atoms around a guest on a site of Al next to Si on a site of Al in wurtzite AlN", "what_changes": "the guest and the charge, and with them at times the shape or the kind of site", "about": "These values are gathered from the members' own records, and the series may have further members that aren't given here. A pair of members is compared in the methods that have both. The methods disagree on it if two put it in opposite orders, each by more than any stated margin, and it's otherwise too close to tell if one is within that margin. Signs are counted likewise. A percentage is null where the mean size is within the margin. Agreement between methods doesn't show that they're right.", "quantities": [{"quantity": "the N 1s shift of any N that is bonded to H, or else of the defect's own N, or else of the one whose bonds it changes most, or if our count of bonds finds none, of the one within 5.5 Å that has the largest initial-state shift, against its own site in the perfect crystal (or, if it's on none, the mean of the sites), in eV", "methods_and_checks": ["Each is a ΔSCF shift in VASP, with a whole core hole, on r²SCAN's structure in a cell of 160 sites, and is positive for a higher binding energy. A small v is a vacancy. This method missed its lab check: r²SCAN's shifts of hosts' atoms were a mean 56% off those measured for the same bonds at surfaces, at interfaces and in films, mostly too large at charged defects and too small at neutral ones, and its shifts of guests were 89% off. That of Si–H in silicon had the wrong sign, and no metal's line was checked."], "members": [{"member": "B_Al–Si_Al(+1)", "note": "The N is on or near a site of its own, 1.7 Å from the nearest part of the defect, and has 1 Si at 1.72 Å and 2 Al at 1.88 to 1.89 Å.", "r²SCAN": 0.07, "HSE06": 0.07, "PBEsol": 0.12}, {"member": "B_Al–Si_Al(-1)", "note": "The N is on or near a site of its own, 1.7 Å from the nearest part of the defect, and has 1 Si at 1.68 Å and 2 Al at 1.84 to 1.85 Å.", "r²SCAN": -1.17, "HSE06": -1.2, "PBEsol": -1.12}, {"member": "Be_Al–Si_Al(0)", "note": "The N is on or near a site of its own, 1.7 Å from the nearest part of the defect, and has 1 Si at 1.74 Å, 2 Al at 1.91 to 1.92 Å and 1 Be at 2.01 Å. Another N's initial-state shift in r²SCAN is the other way, -0.46 eV against this one's +0.25.", "r²SCAN": 0.18, "HSE06": 0.18, "PBEsol": 0.19}, {"member": "Ca_Al–Si_Al(0)", "note": "The N is on or near a site of its own, 1.7 Å from the nearest part of the defect, and has 1 Si at 1.71 Å, 2 Al at 1.87 to 1.89 Å and 1 Ca at 2.23 Å. Another N's initial-state shift in r²SCAN is the other way, +0.89 eV against this one's -0.15.", "r²SCAN": -0.13, "HSE06": -0.12, "PBEsol": -0.11}, {"member": "Ga_Al–Si_Al(+1)", "note": "The N is on or near a site of its own, 1.8 Å from the nearest part of the defect, and has 1 Si at 1.77 Å, 2 Al at 1.93 to 1.94 Å and 1 Ga at 2.00 Å.", "r²SCAN": 1.22, "HSE06": 1.24, "PBEsol": 1.2}, {"member": "Ga_Al–Si_Al(-1)", "note": "The N is on or near a site of its own, 1.7 Å from the nearest part of the defect, and has 1 Si at 1.68 Å, 2 Al at 1.88 Å and 1 Ga at 2.18 Å.", "r²SCAN": -1.0, "HSE06": -1.0, "PBEsol": -0.92}, {"member": "Ge_Al–Si_Al(-2)", "note": "The N is on or near a site of its own, 1.7 Å from the nearest part of the defect, and has 1 Si at 1.65 Å and 2 Al at 1.82 to 1.83 Å.", "r²SCAN": -1.95, "HSE06": -1.97, "PBEsol": -1.85}, {"member": "Ge_Al–Si_Al(0)", "note": "The N is on or near a site of its own, 2.0 Å from the nearest part of the defect, and has 3 Al at 1.87 to 1.88 Å and 1 Ge at 2.02 Å.", "r²SCAN": -0.15, "HSE06": -0.14, "PBEsol": -0.14}, {"member": "Hf_Al–Si_Al(0)", "note": "The N is on or near a site of its own, 1.8 Å from the nearest part of the defect, and has 1 Si at 1.83 Å, 2 Al at 1.85 to 1.87 Å and 1 Hf at 2.10 Å.", "r²SCAN": -0.24, "HSE06": -0.23, "PBEsol": -0.19}, {"member": "Li_Al–Si_Al(-1)", "note": "The N is on or near a site of its own, 1.7 Å from the nearest part of the defect, and has 1 Si at 1.70 Å, 2 Al at 1.86 to 1.87 Å and 1 Li at 2.10 Å.", "r²SCAN": -0.72, "HSE06": -0.74, "PBEsol": -0.7}, {"member": "Mg_Al–Si_Al(0)", "note": "The N is on or near a site of its own, 1.7 Å from the nearest part of the defect, and has 1 Si at 1.73 Å, 2 Al at 1.89 to 1.91 Å and 1 Mg at 2.07 Å. Another N's initial-state shift in r²SCAN is the other way, -0.77 eV against this one's +0.14.", "r²SCAN": 0.17, "HSE06": 0.16, "PBEsol": 0.16}, {"member": "Sc_Al–Si_Al(+1)", "note": "The N is on or near a site of its own, 1.7 Å from the nearest part of the defect, and has 1 Si at 1.75 Å, 2 Al at 1.91 to 1.93 Å and 1 Sc at 2.09 Å.", "r²SCAN": 0.83, "HSE06": 0.85, "PBEsol": 0.81}, {"member": "Sc_Al–Si_Al(-1)", "note": "The N is on or near a site of its own, 1.8 Å from the nearest part of the defect, and has 1 Si at 1.78 Å, 2 Al at 1.84 to 1.85 Å and 1 Sc at 2.14 Å.", "r²SCAN": -0.93, "HSE06": -0.92, "PBEsol": -0.85}, {"member": "Si_Al–Si_Al(0)", "note": "The N is on or near a site of its own, 1.7 Å from the nearest part of the defect, and has 1 Si at 1.71 Å and 2 Al at 1.86 Å. Another N's initial-state shift in r²SCAN is the other way, +0.69 eV against this one's -0.40.", "r²SCAN": -0.48, "HSE06": -0.49, "PBEsol": -0.44}], "agreement": {"margin": 0.1, "all methods": {"on_each_member's_sign": {"agree": 13, "disagree": 0, "too_close_to_tell": 1}, "on_each_pair's_order": {"agree": 84, "disagree": 0, "too_close_to_tell": 7}}, "HSE06 against r²SCAN": {"on_each_member's_sign": {"agree": 13, "disagree": 0, "too_close_to_tell": 1}, "on_each_pair's_order": {"agree": 86, "disagree": 0, "too_close_to_tell": 5}, "mean_difference": -0.000714, "mean_absolute_difference_as_percent_of_the_mean_size": 1.8, "mean_absolute_difference_in_changes_between_members_as_percent_of_their_mean_size": 1.9}, "PBEsol against r²SCAN": {"on_each_member's_sign": {"agree": 13, "disagree": 0, "too_close_to_tell": 1}, "on_each_pair's_order": {"agree": 84, "disagree": 0, "too_close_to_tell": 7}, "mean_difference": 0.0329, "mean_absolute_difference_as_percent_of_the_mean_size": 6.1, "mean_absolute_difference_in_changes_between_members_as_percent_of_their_mean_size": 4.7}}}]}